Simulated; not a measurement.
{"formula": "Fr5AuH4", "space_group": "Immm", "property": "orbital make-up of the electronic states", "method": {"name": "r²SCAN+rVV10, with Löwdin's projections of the states", "program": "our DFT code", "known_error": "In our tests on 61 crystals, our DFT code and VASP agreed within 0.05 eV on a centre and 1 point on a share nine times in ten, but another choice of orbitals often changes a share by 10 to 60% of itself, and typically moves a centre by 0.1 eV, or by 0.3 for an early metal's d and 0.7 for a metal's p."}, "notes": ["Our DFT code projects the states on free atoms' orbitals, made orthogonal by Löwdin's method, and our own script averages over energy, so counts and shares are approximate.", "A shell's centre is the mean energy of the middle 80% of its filled states, over all its element's atoms, and its marks are the means around their 10% and 90% points. Its count includes its share of the bonds, so a formally empty shell has one too.", "Energies are from the valence-band top, and states are counted down to −12 eV. A shell may have gaps between its marks, so its centre is a mean and needn't be a level. Weight in a distant band can pull a mark far out, and the centre too.", "The shares of the highest filled and the lowest empty state are means over any states that are degenerate with them. Those within 0.3 eV can differ, since a flatter band nearby can outweigh that state.", "These states are calculated without spin–orbit coupling, which would split Au 5d.", "The remaining notes are on the crystal's structure and ground state.", "Nearly all the compounds of Fr from which the hull is built are copies of like elements' compounds, so a missing competing phase is likelier than usual.", "The gap in r²SCAN+rVV10 is typically 20 to 30% too narrow, by our tests."], "caution": "Some of these results are doubtful; see the notes after them.", "structure": {"cell": {"a": 4.598, "b": 6.715, "c": 23.468}, "sites": [["Fr", "2a", 0, 0, 0], ["Fr", "4i", 0, 0, 0.1971], ["Fr", "4i", 0, 0, 0.3841], ["Au", "2d", 0.5, 0, 0.5], ["H", "4j", 0.5, 0, 0.103], ["H", "4j", 0.5, 0, 0.2931]], "relaxed_in": "r²SCAN+rVV10", "starting_structure": "a guess, made by putting other elements into another crystal's structure, with its cell estimated from like compounds, by learned potentials and a fit to DFT's volumes"}, "values": {"filled_shells": {"Au 5d": {"electrons_per_atom": 9.9, "centre_eV": -2.57, "lower_mark_eV": -2.7, "upper_mark_eV": -2.4}, "H 1s": {"electrons_per_atom": 1.6, "centre_eV": -0.67, "lower_mark_eV": -1.6, "upper_mark_eV": -0.3}}, "shares_within_0.3_eV_of_the_valence_band_top_percent": {"H 1s": 83, "the rest": 17}, "shares_within_0.3_eV_of_the_conduction_band_bottom_percent": {"H 1s": 3, "the rest": 97}, "shares_of_the_highest_filled_state_percent": {"H 1s": 84, "the rest": 15}, "shares_of_the_lowest_empty_state_percent": {"the rest": 100}}, "ground_state": {"method": "r²SCAN+rVV10", "program": "our DFT code", "energy_above_hull_meV_per_atom": 40, "magnetic_order": "none"}, "notes_on_the_results": {"notes": ["The rest of the states lies in shells that aren't named, such as most elements' outer s, or in no orbital, as between the atoms. At the conduction-band bottom it is so large that the named shells are a poor description. Most metals' empty p shells aren't projected on, so their neighbours' counts and shares take in part of that weight."]}, "run_times": {"this_property": ["Our DFT code, r²SCAN+rVV10 single point with density of states (10 atoms, 6×6×6 k-mesh, 12×12×12 k-mesh for the density of states): 56 s on 16 vCPUs (Intel Xeon)."]}}